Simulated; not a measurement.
{"material": "Fm-3m HoTe(100) on P-3m1 TiS₂(0001)", "family": "metals on semiconductors and insulators", "design": {"substrate": "TiS2", "film": "HoTe", "fit": 1}, "method": "One abrupt interface between two stoichiometric slabs in vacuum, at 0 K, with the film strained to the substrate. Indices are on the axes of each space group's standard setting. Each crystal was relaxed beforehand in r²SCAN+rVV10 in VASP. The learned potential PET-MAD ranked its faces and endings, and with D3 chose the arrangement, and but for magnetic metals and some other magnets set the film's thinning and inner displacements and each slab's far face, which DFT holds as they are. r²SCAN+rVV10 in our DFT code (PAW, 480 eV, dipole correction) relaxed up to 6 Å on each side of the interface, and the same atoms of each slab alone, for up to three pairs of endings. The values are those of the pair with the highest work of separation less the cost of its two cuts, which is the potential's less what the bare slabs gain in DFT. Band edges are those of the unstrained bulk crystals in HSE06, plus any spin–orbit shift from r²SCAN in VASP, lined up by the atoms' potentials in each slab's middle, and followed to the interface along any field there.", "check_against_measurements": {"summary": "The barriers were compared with published measurements on 249 pairs, whatever face was measured and with a pair's two barriers related by its measured gap, and were 0.45 eV off for electrons and 0.53 for holes (root mean square), with the largest misses on wide gaps. Their differences between two substrates under one metal beat predicting none, though for electrons only narrowly without the gaps of over 5 eV, but those between two metals on one substrate didn't: they were 0.44 eV off against 0.38, though 70% of those measured at 0.2 eV or more had the right sign. The works were compared with those of 62 pairs, mostly from liquid drops on ceramics or glass and then raised by 28% (the median by which the solid metals' calculated surface energies exceed their liquids' measured surface tensions), and were 0.76 J/m² too high on average, most of all on nitrides, SiC and diamond, and their differences were worse than predicting none (1.04 against 0.54 J/m²). The dipole is unchecked. Where two metals' barriers were calculated to differ by 0.65 eV or more, the measured difference was typically a third of that, so a ranking of metals is the calculation's, and may not hold in real contacts. The 25 electron barriers that were calculated at 0.6 eV or less, with 1.5 eV or more for holes, were 0.5 eV too low on average. About a fifth of the library was added after this comparison: most of its magnets, ordered alloys and semimetals, every crystal of over 24 atoms, and those with Pr, Nd or a noble gas. Eleven electron barriers with those metals, seven of them Cr's, were then 0.77 eV off, or 0.43 without Cr on BN, which was 2.2 eV too low. Three more were stopped unfinished.", "properties": {"electron barrier": {"bar": "missed, with an error in a change of substrate of 0.63 eV, against a bar of 0.40 and 1.31 for predicting no change", "least_change_taken_as_resolved": "0.65 eV"}, "hole barrier": {"bar": "missed, with an error in a change of substrate of 0.80 eV, against a bar of 0.40 and 1.71 for predicting no change", "least_change_taken_as_resolved": "0.8 eV"}}, "failed": {"a barrier's change between two metals on one substrate": "an error of 0.44 eV, against a bar of 0.40 and 0.38 for predicting no change", "work of separation": "an error in a change of 1.04 J/m², against a bar of 0.45 and 0.54 for predicting no change"}}, "known_limit": "Against measurements of liquid metals on crystals with a gap, this method's works of separation did worse than predicting no change. They are those of ideal, clean faces, and can be many times the measured ones, above all on diamond, SiC and nitrides. Where our DFT code holds a lanthanide's 4f shell in the core, it uses pslibrary's PAW files with an added f projector. That projector was set by agreement with VASP, so a repeat in VASP isn't wholly independent.", "warnings": ["The 4f electrons of Ho are held in the core, as for a trivalent atom, by pslibrary's PAW files with an added f projector that was set by agreement with VASP.", "Nothing tests how far the two crystals would react in time, or whether this interface could be grown. Other faces, endings or oxygen contents can give very different values."], "caution": "Some of these results are doubtful; see the notes after them.", "substrate": {"formula": "TiS2", "space_group": "P-3m1", "lattice_lengths_A": [3.412, 3.412, 5.724], "face": "(0001)", "cells_in_the_ending": 1, "outer_planes_before_relaxing": "S, Ti at 1.4 Å, S at 2.8 Å", "on_the_relaxed_bare_face": "each element's outermost atom lies at a depth of 0.0 Å for S and 1.4 Å for Ti", "hse06_gap_eV": 0.61, "r2scan_rvv10_gap_without_spin_orbit_coupling_eV": 0.12, "spin_orbit_coupling_included": false, "bare_ionisation_energy_eV": 6.28, "bare_electron_affinity_eV": 5.67}, "film": {"formula": "HoTe", "space_group": "Fm-3m", "lattice_lengths_A": [6.089, 6.089, 6.089], "face": "(100)", "cells_in_the_ending": 1, "outer_planes_before_relaxing": "HoTe, HoTe at 3.0 Å", "on_the_relaxed_bare_face": "each element's outermost atom lies at a depth of 0.0 Å for Te and 0.8 Å for Ho", "note": "The lattice lengths are the unstrained crystal's, and the bare levels the strained film's.", "bare_work_function_eV": 3.39}, "fit": "5 cells of HoTe(100) on 9 of TiS₂(0001), with [001] along [1-100], in 90.7 Å² and 148 atoms; the film is strained by +0.9% and −2.9% in the plane and +0.5% along its normal", "values": {"electron_barrier_eV": 0.23, "hole_barrier_eV": 0.38, "work_of_separation_J_per_m2": 1.8, "shortest_distance_across_A": 2.55, "interface_dipole_eV": -2.51}, "standard_errors": {"electron_barrier_eV": 0.2, "hole_barrier_eV": 0.2, "interface_dipole_eV": 0.2}, "definitions": {"electron_barrier_eV": "The substrate's conduction edge less the Fermi level.", "hole_barrier_eV": "The Fermi level less the substrate's valence edge.", "work_of_separation_J_per_m2": "The energy to part the interface into two relaxed slabs, with the film still strained.", "shortest_distance_across_A": "The shortest distance between an atom of the substrate and one of the film.", "interface_dipole_eV": "How far joining raises the film's levels against the substrate's, from where a common vacuum level puts them.", "standard_errors": "Rough allowances for tied endings, a field in a slab, charge in r²SCAN's bands or a semimetal's gap on the k-mesh. They aren't statistical, and leave out the method's own error."}, "search": ["the learned potential PET-MAD, with D3's dispersion, relaxed 32 placings, and has a work of separation of 1.82 J/m² for this one", "TiS₂ ends, before relaxing and in one cell of its face, in S, Ti at 1.4 Å, S at 2.8 Å", "HoTe ends, before relaxing and in one cell of its face, in HoTe, HoTe at 3.0 Å", "the potential has no spin, and was given Y in place of Ho"], "other_endings": [], "bonding": "shortest distance across 2.55 Å (Ho–S, the film's atom first); contacts within 1.17 times their covalent radii and 0.7 Å of both atoms' shortest: Ho–S 16.5 per nm² at 2.55–3.23 Å", "structure": {"cell_A": [[0.0, 5.91, 0.0], [-15.355, -2.955, 0.0], [0.0, 0.0, 48.0]], "symbols": "S Ti S S Ti S S Ti S S Ti S S Ti S S Ti S S Ti S S Ti S S Ti S S Ti S S Ti S S Ti S S Ti S S Ti S S Ti S S Ti S S Ti S S Ti S S Ti S S Ti S S Ti S S Ti S S Ti S S Ti S S Ti S S Ti S S Ti S S Ti S S Ti S S Ti S S Ti S S Ti S S Ti S S Ti S S Ti S S Ti S Ho Te Ho Te Ho Te Ho Te Ho Te Ho Te Ho Te Ho Te Ho Te Ho Te Ho Te Ho Te Ho Te Ho Te Ho Te Ho Te Ho Te Ho Te Ho Te Ho Te", "substrate_atoms": 108, "positions_from_the_learned_potential_A": [[-11.94, 0.98, 7.44], [-13.65, -0.01, 8.85], [-13.65, 1.97, 10.26], [-11.94, 0.98, 13.17], [-13.65, 0.0, 14.57], [-13.65, 1.97, 15.98], [-11.94, 0.98, 18.89], [-13.65, 0.0, 20.3], [-13.65, 1.97, 21.7], [-11.96, 0.99, 24.66], [-13.65, 0.01, 26.02], [-13.59, 1.99, 27.56], [-8.53, 0.98, 7.44], [-10.24, -0.01, 8.85], [-10.24, 1.97, 10.26], [-8.53, 0.98, 13.17], [-10.24, -0.0, 14.57], [-10.24, 1.97, 15.98], [-8.53, 0.98, 18.89], [-10.24, -0.0, 20.3], [-10.24, 1.97, 21.7], [-8.55, 1.0, 24.63], [-10.25, 0.01, 26.0], [-10.15, 1.97, 27.56], [-10.24, 3.93, 7.44], [-11.95, 2.94, 8.85], [-11.94, -0.99, 10.26], [-10.24, -1.97, 13.17], [-11.94, 2.96, 14.57], [-11.94, -0.98, 15.98], [-10.24, -1.97, 18.89], [-11.94, 2.96, 20.3], [-11.94, -0.98, 21.7], [-10.26, -1.96, 24.64], [-11.94, 2.97, 26.02], [-12.0, -0.96, 27.55], [-5.12, 0.98, 7.44], [-6.83, -0.01, 8.85], [-6.83, 1.97, 10.26], [-5.12, 0.98, 13.17], [-6.82, 0.0, 14.57], [-6.82, 1.97, 15.98], [-5.12, 0.98, 18.89], [-6.82, 0.0, 20.3], [-6.82, 1.97, 21.7], [-5.12, 0.98, 24.59], [-6.83, 0.01, 25.95], [-6.78, 2.0, 27.51], [-6.83, 3.93, 7.44], [-8.54, 2.94, 8.85], [-8.53, -0.99, 10.26], [-6.82, 3.94, 13.17], [-8.53, 2.96, 14.57], [-8.53, -0.98, 15.98], [-6.82, 3.94, 18.89], [-8.53, 2.96, 20.3], [-8.53, -0.98, 21.7], [-6.83, 3.95, 24.57], [-8.52, 2.99, 25.94], [-8.54, -1.01, 27.42], [-1.71, 0.98, 7.44], [-3.42, -0.01, 8.85], [-3.41, 1.97, 10.26], [-1.71, 0.98, 13.17], [-3.41, 0.0, 14.57], [-3.41, 1.97, 15.98], [-1.71, 0.98, 18.89], [-3.41, 0.0, 20.3], [-3.41, 1.97, 21.7], [-1.68, 1.0, 24.62], [-3.41, 0.0, 25.95], [-3.46, 2.0, 27.51], [-3.41, 3.93, 7.44], [-5.12, 2.94, 8.85], [-5.12, 4.92, 10.26], [-3.41, 3.94, 13.17], [-5.12, 2.96, 14.57], [-5.12, 4.93, 15.98], [-3.41, 3.94, 18.89], [-5.12, 2.96, 20.3], [-5.12, 4.93, 21.7], [-3.41, 3.95, 24.57], [-5.12, 2.96, 25.92], [-5.12, -0.98, 27.4], [-13.65, -1.98, 7.44], [-0.0, 5.9, 8.85], [-0.0, 1.97, 10.26], [-13.65, -1.97, 13.17], [0.0, 0.0, 14.57], [-15.35, -0.98, 15.98], [-13.65, -1.97, 18.89], [0.0, 0.0, 20.3], [-15.35, -0.98, 21.7], [-13.63, -1.96, 24.66], [-15.35, -2.94, 26.0], [-0.09, 1.97, 27.56], [-0.0, 3.93, 7.44], [-1.71, 2.94, 8.85], [-1.71, 4.92, 10.26], [-0.0, 3.94, 13.17], [-1.71, 2.96, 14.57], [-1.71, 4.93, 15.98], [-0.0, 3.94, 18.89], [-1.71, 2.96, 20.3], [-1.71, 4.93, 21.7], [-15.33, 1.0, 24.64], [-1.72, 2.99, 25.94], [-1.7, 4.9, 27.42], [-14.33, -2.5, 39.77], [-14.32, 0.46, 40.56], [-14.32, 0.45, 37.45], [-14.32, -2.5, 36.76], [-14.33, -2.51, 33.73], [-14.33, 0.44, 33.96], [-14.18, 0.33, 29.52], [-14.35, -2.58, 30.71], [-5.11, 0.46, 39.77], [-5.11, 3.41, 40.56], [-5.11, 3.41, 37.45], [-5.11, 0.45, 36.76], [-5.11, 0.45, 33.66], [-5.11, 3.41, 33.97], [-5.12, 3.23, 29.41], [-5.11, 0.36, 30.63], [-2.04, 3.41, 39.77], [-2.04, 0.46, 40.56], [-2.04, 0.45, 37.45], [-2.04, 3.41, 36.76], [-2.05, 3.41, 33.67], [-2.05, 0.46, 33.99], [-1.95, 0.73, 29.34], [-2.01, 3.57, 30.65], [-11.25, 0.46, 39.77], [-11.25, 3.41, 40.56], [-11.25, 3.41, 37.45], [-11.25, 0.45, 36.76], [-11.26, 0.45, 33.73], [-11.25, 3.4, 33.95], [-11.41, 3.29, 29.52], [-11.23, 0.38, 30.71], [-8.18, 3.41, 39.77], [-8.18, 0.46, 40.56], [-8.18, 0.45, 37.45], [-8.18, 3.41, 36.76], [-8.19, 3.41, 33.67], [-8.18, 0.46, 33.99], [-8.29, 0.73, 29.34], [-8.22, 3.57, 30.65]], "relaxed_positions_A": [[-11.94, 0.98, 7.44], [-13.65, -0.01, 8.85], [-13.65, 1.97, 10.26], [-11.94, 0.98, 13.17], [-13.65, 0.0, 14.57], [-13.65, 1.97, 15.98], [-11.94, 0.98, 18.89], [-13.65, 0.0, 20.3], [-13.65, 1.97, 21.7], [-11.96, 0.95, 24.65], [-13.66, -0.05, 26.03], [-13.58, 1.99, 27.57], [-8.53, 0.98, 7.44], [-10.24, -0.01, 8.85], [-10.24, 1.97, 10.26], [-8.53, 0.98, 13.17], [-10.24, 0.0, 14.57], [-10.24, 1.97, 15.98], [-8.53, 0.98, 18.89], [-10.24, 0.0, 20.3], [-10.24, 1.97, 21.7], [-8.55, 1.0, 24.65], [-10.21, 0.03, 26.04], [-10.15, 1.97, 27.58], [-10.24, 3.93, 7.44], [-11.95, 2.94, 8.85], [-11.94, -0.99, 10.26], [-10.24, -1.97, 13.17], [-11.94, 2.96, 14.57], [-11.94, -0.98, 15.98], [-10.24, -1.97, 18.89], [-11.94, 2.96, 20.3], [-11.94, -0.98, 21.7], [-10.28, -1.96, 24.65], [-11.93, 2.9, 26.03], [-12.01, -0.97, 27.57], [-5.12, 0.98, 7.44], [-6.83, -0.01, 8.85], [-6.83, 1.97, 10.26], [-5.12, 0.98, 13.17], [-6.82, 0.0, 14.57], [-6.82, 1.97, 15.98], [-5.12, 0.98, 18.89], [-6.82, 0.0, 20.3], [-6.82, 1.97, 21.7], [-5.12, 0.95, 24.55], [-6.82, -0.01, 25.97], [-6.78, 1.99, 27.53], [-6.83, 3.93, 7.44], [-8.54, 2.94, 8.85], [-8.53, -0.99, 10.26], [-6.82, 3.94, 13.17], [-8.53, 2.96, 14.57], [-8.53, -0.98, 15.98], [-6.82, 3.94, 18.89], [-8.53, 2.96, 20.3], [-8.53, -0.98, 21.7], [-6.8, 3.94, 24.55], [-8.5, 3.05, 25.94], [-8.51, -1.05, 27.45], [-1.71, 0.98, 7.44], [-3.42, -0.01, 8.85], [-3.41, 1.97, 10.26], [-1.71, 0.98, 13.17], [-3.41, 0.0, 14.57], [-3.41, 1.97, 15.98], [-1.71, 0.98, 18.89], [-3.41, 0.0, 20.3], [-3.41, 1.97, 21.7], [-1.68, 1.0, 24.65], [-3.41, -0.02, 25.97], [-3.46, 1.99, 27.53], [-3.41, 3.93, 7.44], [-5.12, 2.94, 8.85], [-5.12, 4.92, 10.26], [-3.41, 3.94, 13.17], [-5.12, 2.96, 14.57], [-5.12, 4.93, 15.98], [-3.41, 3.94, 18.89], [-5.12, 2.96, 20.3], [-5.12, 4.93, 21.7], [-3.43, 3.93, 24.55], [-5.12, 2.88, 25.92], [-5.12, -1.0, 27.41], [-13.65, -1.98, 7.44], [-0.0, 5.9, 8.85], [-0.0, 1.97, 10.26], [-13.65, -1.97, 13.17], [0.0, 0.0, 14.57], [-15.35, -0.98, 15.98], [-13.65, -1.97, 18.89], [0.0, 0.0, 20.3], [-15.35, -0.98, 21.7], [-13.62, -2.0, 24.66], [-15.38, -2.92, 26.04], [-0.08, 1.97, 27.58], [-0.0, 3.93, 7.44], [-1.71, 2.94, 8.85], [-1.71, 4.92, 10.26], [0.0, 3.94, 13.17], [-1.71, 2.96, 14.57], [-1.71, 4.93, 15.98], [0.0, 3.94, 18.89], [-1.71, 2.96, 20.3], [-1.71, 4.93, 21.7], [-15.31, 1.0, 24.65], [-1.72, 3.05, 25.94], [-1.72, 4.86, 27.45], [-14.33, -2.48, 39.71], [-14.33, 0.48, 40.5], [-14.32, 0.47, 37.4], [-14.33, -2.48, 36.71], [-14.33, -2.48, 33.72], [-14.33, 0.47, 33.93], [-14.22, 0.37, 29.51], [-14.31, -2.54, 30.72], [-5.11, 0.48, 39.71], [-5.11, 3.43, 40.5], [-5.11, 3.43, 37.4], [-5.11, 0.48, 36.71], [-5.11, 0.47, 33.63], [-5.11, 3.42, 33.94], [-5.11, 3.22, 29.38], [-5.11, 0.36, 30.63], [-2.04, 3.43, 39.71], [-2.04, 0.48, 40.5], [-2.04, 0.47, 37.4], [-2.04, 3.43, 36.71], [-2.04, 3.43, 33.66], [-2.05, 0.48, 33.97], [-1.89, 0.75, 29.26], [-1.99, 3.58, 30.67], [-11.26, 0.48, 39.71], [-11.26, 3.43, 40.5], [-11.25, 3.43, 37.4], [-11.25, 0.48, 36.71], [-11.25, 0.48, 33.72], [-11.26, 3.43, 33.93], [-11.36, 3.32, 29.51], [-11.28, 0.41, 30.72], [-8.19, 3.43, 39.71], [-8.18, 0.48, 40.5], [-8.18, 0.47, 37.4], [-8.18, 3.43, 36.71], [-8.18, 3.43, 33.66], [-8.18, 0.48, 33.97], [-8.35, 0.75, 29.26], [-8.24, 3.58, 30.67]], "largest_force_eV_per_A": 0.068}, "notes_on_the_results": {"warnings": ["The Fermi level has reached r²SCAN's own conduction band, whose carriers hold it back, so the barriers are less sure. The edges are read just behind the relaxed atoms.", "The joined cell has rearranged, moving an atom of Ho in HoTe by 1.4 Å, and another search could end elsewhere.", "In the joined cell, through much of the slab of HoTe, some distances between neighbours have changed by about 0.4 Å beyond any strain, so it may no longer have the structure that is named."]}, "run_times": ["structure search with the learned potential PET-MAD and D3 (148 atoms): 182 s on 16 vCPUs (AMD EPYC).", "r²SCAN+rVV10 potentials and edges of a bulk crystal in our DFT code (3 atoms): 9 s on 16 vCPUs (Intel Xeon).", "HSE06 band edges of a bulk crystal in our DFT code (3 atoms): 12 s on 16 vCPUs (Intel Xeon).", "r²SCAN+rVV10 relaxation of a slab in our DFT code, 3 runs (40 to 148 atoms): 28 to 587 s each on 16 vCPUs (AMD EPYC).", "r²SCAN+rVV10 single point of a slab in our DFT code, 3 runs (40 to 148 atoms): 37 to 519 s each on 16 vCPUs (AMD EPYC)."]}